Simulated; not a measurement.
{"material": "R-3m SrNiF₆(11-20) on P3₁21 Te(10-10)", "family": "junctions of semiconductors and insulators", "design": {"substrate": "Te", "film": "SrNiF6", "fit": 1}, "method": "One abrupt interface between two stoichiometric slabs in vacuum, at 0 K, with the film strained to the substrate. Indices are on the axes of each space group's standard setting. Each crystal was relaxed beforehand in r²SCAN+rVV10 in VASP. The learned potential PET-MAD ranked its faces and endings, and with D3 chose the arrangement, and but for magnetic metals and some other magnets set the film's thinning and inner displacements and each slab's far face, which DFT holds as they are. r²SCAN+rVV10 in our DFT code (PAW, 480 eV, dipole correction) relaxed up to 6 Å on each side of the interface, and the same atoms of each slab alone, for up to three pairs of endings. The values are those of the pair with the highest work of separation less the cost of its two cuts, which is the potential's less what the bare slabs gain in DFT. Band edges are those of the unstrained bulk crystals in HSE06, plus any spin–orbit shift from r²SCAN in VASP, lined up by the atoms' potentials in each slab's middle, and followed to the interface along any field there.", "check_against_measurements": {"summary": "The valence offsets were compared with published measurements on 103 pairs, whatever face was measured, and the conduction offsets on 40, many of them derived from measured gaps. They were 0.91 and 0.93 eV off (root mean square). Half of the valence offsets were within 0.38 eV, but 19 missed by over 1 eV, and the worst by 3.9 eV. Sorted afterwards, those with a face that is said to be made neutral by a partly filled plane, or with a warning of a field, did no better than predicting no change, and those with a gap of over 6 eV were about 1.2 eV off. The work and the dipole are unchecked. About a fifth of the library was added after this comparison: most of its magnets, ordered alloys and semimetals, every crystal of over 24 atoms, and those with Pr, Nd or a noble gas.", "properties": {"valence offset": {"bar": "missed, with a mean error in a change of 0.92 eV, against a bar of 0.35 and 1.76 for predicting no change", "least_change_taken_as_resolved": "0.95 eV"}, "conduction offset": {"bar": "missed, with a mean error in a change of 0.70 eV, against a bar of 0.35 and 1.42 for predicting no change", "least_change_taken_as_resolved": "0.95 eV"}}}, "warnings": ["Nothing tests how far the two crystals would react in time, or whether this interface could be grown. Other faces, endings or oxygen contents can give very different values."], "caution": "Some of these results are doubtful; see the notes after them.", "substrate": {"formula": "Te", "space_group": "P3_121", "lattice_lengths_A": [4.467, 4.467, 5.95], "face": "(10-10)", "cells_in_the_ending": 1, "outer_planes_before_relaxing": "Te, Te at 1.0 Å, Te at 2.1 Å", "hse06_gap_eV": 0.41, "r2scan_rvv10_gap_without_spin_orbit_coupling_eV": 0.34, "spin_orbit_coupling_included": true, "bare_ionisation_energy_eV": 4.7, "bare_electron_affinity_eV": 4.29}, "film": {"formula": "SrNiF6", "space_group": "R-3m", "lattice_lengths_A": [7.042, 7.042, 6.602], "face": "(11-20)", "cells_in_the_ending": 1, "outer_planes_before_relaxing": "F₂, SrNiF₂ at 1.2 Å, F₂ at 2.5 Å", "on_the_relaxed_bare_face": "each element's outermost atom lies at a depth of 0.0 Å for F, 1.2 Å for Ni and 1.4 Å for Sr", "note": "The lattice lengths are the unstrained crystal's, and the bare levels the strained film's.", "hse06_gap_eV": 3.84, "r2scan_rvv10_gap_without_spin_orbit_coupling_eV": 2.03, "spin_orbit_coupling_included": true, "bare_ionisation_energy_eV": 10.82, "bare_electron_affinity_eV": 6.99}, "fit": "3 cells of SrNiF₆(11-20) on 3 of Te(10-10), with [1-10-1] along [1-210], in 79.7 Å² and 198 atoms; the film is strained by +2.5% and −3.4% in the plane and +0.5% along its normal", "values": {"valence_offset_eV": -3.67, "conduction_offset_eV": -0.24, "work_of_separation_J_per_m2": 0.49, "shortest_distance_across_A": 2.67, "interface_dipole_eV": 2.45, "alignment": "staggered (type II), with the lower conduction edge in SrNiF₆ and the higher valence edge in Te"}, "standard_errors": {"valence_offset_eV": 0.2, "conduction_offset_eV": 0.2, "interface_dipole_eV": 0.2}, "definitions": {"valence_offset_eV": "The film's valence edge less the substrate's.", "conduction_offset_eV": "The film's conduction edge less the substrate's.", "work_of_separation_J_per_m2": "The energy to part the interface into two relaxed slabs, with the film still strained.", "shortest_distance_across_A": "The shortest distance between an atom of the substrate and one of the film.", "interface_dipole_eV": "How far joining raises the film's levels against the substrate's, from where a common vacuum level puts them.", "standard_errors": "Rough allowances for tied endings, a field in a slab, charge in r²SCAN's bands or a semimetal's gap on the k-mesh. They aren't statistical, and leave out the method's own error."}, "search": ["the learned potential PET-MAD, with D3's dispersion, relaxed 32 placings, and has a work of separation of 0.77 J/m² for this one", "Te ends, before relaxing and in one cell of its face, in Te, Te at 1.0 Å, Te at 2.1 Å", "SrNiF₆ ends, before relaxing and in one cell of its face, in F₂, SrNiF₂ at 1.2 Å, F₂ at 2.5 Å"], "other_endings": [], "bonding": "shortest distance across 2.67 Å (F–Te, the film's atom first); contacts within 1.17 times their covalent radii and 0.7 Å of both atoms' shortest: none", "structure": {"cell_A": [[4.467, 0.0, 0.0], [0.0, 17.851, 0.0], [0.0, 0.0, 57.6]], "symbols": "Te Te Te Te Te Te Te Te Te Te Te Te Te Te Te Te Te Te Te Te Te Te Te Te Te Te Te Te Te Te Te Te Te Te Te Te Te Te Te Te Te Te Te Te Te Te Te Te Te Te Te Te Te Te F F Sr Ni F F F F F F Sr Ni F F F F F F Sr Ni F F F F F F Sr Ni F F F F F F Sr Ni F F F F F F Sr Ni F F F F F F Sr Ni F F F F F F Sr Ni F F F F F F Sr Ni F F F F F F Sr Ni F F F F F F Sr Ni F F F F F F Sr Ni F F F F F F Sr Ni F F F F F F Sr Ni F F F F F F Sr Ni F F F F F F Sr Ni F F F F F F Sr Ni F F F F F F Sr Ni F F F F", "substrate_atoms": 54, "positions_from_the_learned_potential_A": [[2.75, 17.74, 7.01], [1.07, 1.9, 7.93], [2.82, 3.88, 9.04], [0.57, 17.84, 10.94], [3.28, 1.98, 11.95], [0.59, 3.97, 12.97], [2.83, 0.0, 14.79], [1.05, 1.98, 15.82], [2.83, 3.97, 16.84], [0.59, 0.0, 18.66], [3.28, 1.98, 19.68], [0.59, 3.97, 20.71], [2.83, 0.0, 22.53], [1.05, 1.98, 23.55], [2.81, 3.96, 24.64], [0.39, 0.01, 26.42], [3.03, 2.04, 27.36], [0.41, 3.93, 28.28], [2.75, 5.84, 7.01], [1.07, 7.85, 7.93], [2.82, 9.83, 9.04], [0.57, 5.94, 10.94], [3.28, 7.93, 11.95], [0.59, 9.92, 12.97], [2.83, 5.95, 14.79], [1.05, 7.93, 15.82], [2.83, 9.92, 16.84], [0.59, 5.95, 18.66], [3.28, 7.93, 19.68], [0.59, 9.92, 20.71], [2.83, 5.95, 22.53], [1.05, 7.93, 23.55], [2.83, 9.88, 24.69], [0.35, 6.01, 26.37], [3.04, 8.07, 27.35], [0.21, 10.05, 28.45], [2.75, 11.79, 7.01], [1.07, 13.8, 7.93], [2.82, 15.78, 9.04], [0.57, 11.89, 10.94], [3.28, 13.88, 11.95], [0.59, 15.87, 12.97], [2.83, 11.9, 14.79], [1.05, 13.88, 15.82], [2.83, 15.87, 16.84], [0.59, 11.9, 18.66], [3.28, 13.88, 19.68], [0.59, 15.87, 20.71], [2.83, 11.9, 22.53], [1.05, 13.88, 23.55], [2.82, 15.85, 24.66], [0.3, 11.95, 26.4], [2.87, 14.0, 27.31], [0.29, 15.82, 28.34], [3.12, 10.98, 50.59], [2.29, 15.51, 50.53], [2.67, 13.22, 49.14], [1.17, 16.19, 49.36], [0.36, 14.6, 49.43], [0.5, 11.84, 49.31], [2.2, 15.51, 48.05], [3.03, 10.88, 48.11], [3.86, 13.88, 46.95], [1.58, 12.61, 46.91], [3.43, 16.2, 45.74], [0.45, 13.22, 45.69], [4.16, 11.61, 45.75], [1.2, 14.84, 45.65], [1.53, 12.6, 44.45], [3.78, 13.81, 44.47], [3.07, 10.85, 43.41], [2.31, 15.59, 43.39], [2.67, 13.21, 42.16], [1.19, 16.19, 42.16], [0.43, 14.58, 42.18], [0.45, 11.84, 42.14], [2.28, 15.57, 40.91], [3.04, 10.83, 40.93], [3.82, 13.83, 39.87], [1.57, 12.62, 39.85], [3.42, 16.19, 38.62], [0.44, 13.21, 38.62], [4.15, 11.61, 38.64], [1.19, 14.82, 38.6], [1.53, 12.6, 37.37], [3.78, 13.81, 37.39], [3.07, 10.85, 36.33], [2.31, 15.59, 36.31], [2.66, 13.21, 35.24], [1.18, 16.18, 35.08], [0.38, 14.58, 35.05], [0.49, 11.86, 35.01], [2.25, 15.48, 33.82], [3.06, 10.94, 33.88], [0.11, 14.32, 31.92], [2.05, 12.79, 32.39], [2.08, 10.25, 31.84], [1.06, 13.17, 30.95], [0.03, 11.74, 31.38], [2.11, 14.57, 30.48], [2.0, 11.97, 29.94], [0.09, 13.52, 29.47], [0.14, 16.93, 50.59], [3.78, 3.61, 50.53], [4.16, 1.32, 49.14], [2.66, 4.29, 49.36], [1.85, 2.69, 49.43], [1.99, 17.79, 49.31], [3.69, 3.61, 48.05], [0.05, 16.83, 48.11], [0.88, 1.98, 46.95], [3.07, 0.71, 46.91], [0.45, 4.3, 45.74], [1.94, 1.32, 45.69], [1.18, 17.56, 45.75], [2.69, 2.93, 45.65], [3.02, 0.7, 44.45], [0.8, 1.91, 44.47], [0.09, 16.8, 43.41], [3.8, 3.69, 43.39], [4.16, 1.31, 42.16], [2.68, 4.29, 42.16], [1.92, 2.68, 42.18], [1.94, 17.8, 42.14], [3.77, 3.67, 40.91], [0.06, 16.78, 40.93], [0.84, 1.92, 39.87], [3.06, 0.72, 39.85], [0.44, 4.29, 38.62], [1.93, 1.31, 38.62], [1.17, 17.56, 38.64], [2.68, 2.92, 38.6], [3.02, 0.7, 37.37], [0.8, 1.91, 37.39], [0.09, 16.8, 36.33], [3.8, 3.69, 36.31], [4.16, 1.32, 35.22], [2.67, 4.29, 35.08], [1.88, 2.67, 35.05], [1.97, 17.78, 35.03], [3.73, 3.61, 33.81], [0.08, 16.88, 33.84], [0.62, 2.0, 32.27], [2.77, 0.8, 32.56], [3.26, 16.36, 31.84], [1.79, 1.28, 31.14], [0.98, 17.48, 31.24], [2.57, 2.93, 31.01], [2.94, 0.43, 30.06], [0.8, 1.78, 29.71], [1.63, 5.03, 50.59], [0.8, 9.56, 50.53], [1.18, 7.27, 49.14], [4.15, 10.24, 49.36], [3.33, 8.65, 49.43], [3.48, 5.89, 49.31], [0.71, 9.56, 48.05], [1.54, 4.93, 48.11], [2.37, 7.93, 46.95], [0.09, 6.66, 46.91], [1.94, 10.25, 45.74], [3.43, 7.27, 45.69], [2.67, 5.66, 45.75], [4.18, 8.89, 45.65], [0.04, 6.65, 44.45], [2.29, 7.86, 44.47], [1.58, 4.9, 43.41], [0.82, 9.64, 43.39], [1.18, 7.26, 42.16], [4.16, 10.24, 42.16], [3.41, 8.63, 42.18], [3.43, 5.89, 42.14], [0.79, 9.62, 40.91], [1.55, 4.88, 40.93], [2.33, 7.88, 39.87], [0.08, 6.67, 39.85], [1.93, 10.24, 38.62], [3.42, 7.26, 38.62], [2.66, 5.66, 38.64], [4.17, 8.87, 38.6], [0.04, 6.65, 37.37], [2.29, 7.86, 37.39], [1.58, 4.9, 36.33], [0.82, 9.64, 36.31], [1.19, 7.27, 35.19], [4.18, 10.25, 35.09], [3.39, 8.64, 35.09], [3.45, 5.89, 35.02], [0.76, 9.58, 33.81], [1.56, 4.95, 33.85], [2.47, 7.95, 32.65], [0.13, 6.7, 32.52], [0.4, 4.4, 31.8], [3.46, 7.34, 31.31], [2.63, 5.72, 31.3], [4.31, 8.97, 31.24], [4.45, 6.67, 29.98], [2.32, 8.12, 30.15]], "relaxed_positions_A": [[2.75, 17.74, 7.01], [1.07, 1.9, 7.93], [2.82, 3.88, 9.04], [0.57, 17.84, 10.94], [3.28, 1.98, 11.95], [0.59, 3.97, 12.97], [2.83, 0.0, 14.79], [1.05, 1.98, 15.82], [2.83, 3.97, 16.84], [0.59, 0.0, 18.66], [3.28, 1.98, 19.68], [0.59, 3.97, 20.71], [2.83, 0.0, 22.53], [1.05, 1.98, 23.55], [2.82, 3.95, 24.62], [0.45, 0.04, 26.43], [3.13, 2.07, 27.39], [0.49, 4.0, 28.25], [2.75, 5.84, 7.01], [1.07, 7.85, 7.93], [2.82, 9.83, 9.04], [0.57, 5.94, 10.94], [3.28, 7.93, 11.95], [0.59, 9.92, 12.97], [2.83, 5.95, 14.79], [1.05, 7.93, 15.82], [2.83, 9.92, 16.84], [0.59, 5.95, 18.66], [3.28, 7.93, 19.68], [0.59, 9.92, 20.71], [2.83, 5.95, 22.53], [1.05, 7.93, 23.55], [2.81, 9.9, 24.64], [0.4, 6.03, 26.33], [3.09, 8.03, 27.35], [0.24, 10.02, 28.43], [2.75, 11.79, 7.01], [1.07, 13.8, 7.93], [2.82, 15.78, 9.04], [0.57, 11.89, 10.94], [3.28, 13.88, 11.95], [0.59, 15.87, 12.97], [2.83, 11.9, 14.79], [1.05, 13.88, 15.82], [2.83, 15.87, 16.84], [0.59, 11.9, 18.66], [3.28, 13.88, 19.68], [0.59, 15.87, 20.71], [2.83, 11.9, 22.53], [1.05, 13.88, 23.55], [2.82, 15.84, 24.63], [0.4, 11.94, 26.42], [3.06, 13.98, 27.36], [0.39, 15.91, 28.37], [3.13, 10.97, 50.56], [2.29, 15.5, 50.51], [2.67, 13.21, 49.11], [1.18, 16.18, 49.34], [0.36, 14.59, 49.4], [0.51, 11.83, 49.29], [2.21, 15.5, 48.03], [3.04, 10.87, 48.08], [3.86, 13.87, 46.93], [1.58, 12.6, 46.88], [3.43, 16.19, 45.71], [0.45, 13.21, 45.66], [4.16, 11.6, 45.72], [1.21, 14.83, 45.63], [1.54, 12.59, 44.42], [3.79, 13.8, 44.44], [3.08, 10.84, 43.38], [2.32, 15.58, 43.36], [2.68, 13.2, 42.13], [1.19, 16.18, 42.13], [0.44, 14.57, 42.16], [0.46, 11.83, 42.11], [2.28, 15.56, 40.88], [3.04, 10.82, 40.9], [3.82, 13.82, 39.84], [1.57, 12.61, 39.82], [3.42, 16.18, 38.6], [0.45, 13.2, 38.59], [4.16, 11.6, 38.62], [1.2, 14.81, 38.57], [1.54, 12.59, 37.35], [3.79, 13.8, 37.37], [3.08, 10.84, 36.31], [2.32, 15.58, 36.28], [2.65, 13.2, 35.11], [1.18, 16.17, 35.06], [0.4, 14.54, 35.04], [0.47, 11.87, 35.0], [2.25, 15.48, 33.79], [3.06, 10.9, 33.87], [-0.01, 14.21, 32.06], [2.02, 12.74, 32.48], [2.11, 10.23, 31.79], [0.99, 13.14, 31.04], [0.02, 11.67, 31.44], [1.97, 14.59, 30.6], [1.98, 12.04, 30.02], [-0.03, 13.49, 29.6], [0.15, 16.92, 50.56], [3.78, 3.6, 50.51], [4.16, 1.31, 49.11], [2.67, 4.28, 49.34], [1.85, 2.69, 49.4], [2.0, 17.78, 49.29], [3.69, 3.6, 48.03], [0.06, 16.82, 48.08], [0.88, 1.97, 46.93], [3.07, 0.7, 46.88], [0.45, 4.29, 45.71], [1.94, 1.31, 45.66], [1.19, 17.55, 45.72], [2.7, 2.93, 45.63], [3.03, 0.69, 44.42], [0.81, 1.9, 44.44], [0.1, 16.79, 43.38], [3.81, 3.68, 43.36], [4.17, 1.3, 42.13], [2.68, 4.28, 42.13], [1.92, 2.67, 42.16], [1.94, 17.79, 42.11], [3.77, 3.66, 40.88], [0.07, 16.77, 40.9], [0.84, 1.91, 39.84], [3.06, 0.71, 39.82], [0.44, 4.28, 38.6], [1.94, 1.3, 38.59], [1.18, 17.55, 38.62], [2.69, 2.91, 38.57], [3.03, 0.69, 37.35], [0.81, 1.9, 37.37], [0.1, 16.79, 36.31], [3.81, 3.68, 36.28], [4.16, 1.31, 35.07], [2.67, 4.28, 35.06], [1.9, 2.64, 35.05], [1.96, 17.8, 35.02], [3.73, 3.6, 33.79], [0.06, 16.85, 33.84], [0.73, 2.01, 32.43], [2.89, 0.77, 32.6], [3.31, 16.34, 31.77], [1.84, 1.29, 31.23], [1.03, 17.49, 31.34], [2.63, 2.93, 31.1], [2.93, 0.45, 30.1], [0.78, 1.82, 29.89], [1.64, 5.02, 50.56], [0.8, 9.55, 50.51], [1.18, 7.26, 49.11], [4.16, 10.23, 49.34], [3.34, 8.64, 49.4], [3.49, 5.88, 49.29], [0.72, 9.55, 48.03], [1.55, 4.92, 48.08], [2.37, 7.92, 46.93], [0.09, 6.65, 46.88], [1.94, 10.24, 45.71], [3.43, 7.26, 45.66], [2.68, 5.65, 45.72], [4.19, 8.88, 45.63], [0.05, 6.64, 44.42], [2.3, 7.85, 44.44], [1.59, 4.89, 43.38], [0.83, 9.63, 43.36], [1.19, 7.25, 42.13], [4.17, 10.23, 42.13], [3.41, 8.62, 42.16], [3.43, 5.88, 42.11], [0.8, 9.61, 40.88], [1.55, 4.87, 40.9], [2.33, 7.87, 39.84], [0.09, 6.66, 39.82], [1.93, 10.23, 38.6], [3.43, 7.25, 38.59], [2.67, 5.65, 38.62], [4.18, 8.86, 38.57], [0.05, 6.64, 37.35], [2.3, 7.85, 37.37], [1.59, 4.89, 36.31], [0.83, 9.63, 36.28], [1.2, 7.26, 35.06], [4.18, 10.24, 35.07], [3.42, 8.61, 35.09], [3.44, 5.91, 35.01], [0.78, 9.57, 33.81], [1.55, 4.93, 33.84], [2.45, 7.94, 32.7], [0.12, 6.65, 32.6], [0.4, 4.36, 31.75], [3.46, 7.3, 31.37], [2.62, 5.67, 31.38], [4.31, 8.92, 31.31], [4.46, 6.6, 30.08], [2.32, 8.06, 30.22]], "largest_force_eV_per_A": 0.039}, "notes_on_the_results": {"warnings": ["The slab of SrNiF₆ carries a field, by which its levels are put 0.20 eV lower at the interface than in its middle. The values are less sure for that.", "In r²SCAN's narrower gaps the two crystals' bands overlap, so charge that passes between them may make the offsets too small."]}, "run_times": ["structure search with the learned potential PET-MAD and D3 (198 atoms): 762 s on 16 vCPUs (AMD EPYC).", "r²SCAN+rVV10 potentials and edges of a bulk crystal in our DFT code, 2 runs (3 to 8 atoms): 4 to 7 s each on 16 vCPUs (AMD EPYC).", "HSE06 band edges of a bulk crystal in our DFT code, 2 runs (3 to 8 atoms): 7 s each on 16 vCPUs (AMD EPYC).", "r²SCAN+rVV10 relaxation of a slab in our DFT code, 3 runs (54 to 198 atoms): 69 to 1,730 s each on 16 vCPUs (AMD EPYC).", "r²SCAN+rVV10 single point of a slab in our DFT code, 3 runs (54 to 198 atoms): 46 to 824 s each on 16 vCPUs (AMD EPYC, Intel Xeon)."]}